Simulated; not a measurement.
{"series": "Cu in conducting borides, oxides and phosphides, on a non-metal's site", "what_changes": "the host", "about": "These values are gathered from the members' own records, and the series may have further members that aren't given here. A pair of members is compared in the methods that have both. The methods disagree on it if two put it in opposite orders, each by more than any stated margin, and it's otherwise too close to tell if one is within that margin. Signs are counted likewise. A percentage is null where the mean size is within the margin. Agreement between methods doesn't show that they're right.", "quantities": [{"quantity": "the solution energy from the guest's element, with the replaced atom going to its own pure element, in eV", "methods_and_checks": [{"for": ["TiB₂ (B site)", "ZrB₂ (B site)", "NbB₂ (B site)", "MoP (P site)", "HfB₂ (B site)", "TaB₂ (B site)", "IrO₂ (O site)"], "about": "Calculated in the DFT code at 0 K, at r²SCAN's structures, which began from a learned potential's search. The other methods are single points. These solution energies haven't been checked against measurements."}, {"for": ["RuO₂ (O site)"], "about": "The other methods are single points. These solution energies haven't been checked against measurements."}], "members": [{"member": "TiB₂ (B site)", "note": "Its own record lists a doubt.", "r²SCAN": 3.53, "PBEsol": 3.63, "RPBE": 3.59, "optB86b-vdW": 3.61}, {"member": "ZrB₂ (B site)", "note": "Its own record lists a doubt.", "r²SCAN": 2.38, "PBEsol": 2.51, "RPBE": 2.51, "optB86b-vdW": 2.51}, {"member": "NbB₂ (B site)", "note": "Its own record lists a doubt.", "r²SCAN": 1.27, "PBEsol": 1.4, "RPBE": 1.47, "optB86b-vdW": 1.42}, {"member": "MoP (P site)", "r²SCAN": 2.71, "PBEsol": 2.66, "RPBE": 2.43, "optB86b-vdW": 2.53}, {"member": "RuO₂ (O site)"}, {"member": "HfB₂ (B site)", "note": "Its own record lists a doubt.", "r²SCAN": 2.4, "PBEsol": 2.51, "RPBE": 2.46, "optB86b-vdW": 2.51}, {"member": "TaB₂ (B site)", "note": "Its own record lists a doubt.", "r²SCAN": 0.95, "PBEsol": 1.09, "RPBE": 1.13, "optB86b-vdW": 1.11}, {"member": "IrO₂ (O site)", "r²SCAN": 4.86, "PBEsol": 4.96, "RPBE": 4.32, "optB86b-vdW": 4.91}]}]}